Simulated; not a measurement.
{"material": "Pmc2₁ AlInN₂(010) [wurtzite (10-10)] on Pnma Li₃PO₄(101)", "family": "junctions of semiconductors and insulators", "design": {"substrate": "Li3PO4", "film": "AlInN2", "fit": 1}, "method": "One abrupt interface between two stoichiometric slabs in vacuum, at 0 K, with the film strained to the substrate. Indices are on the axes of each space group's standard setting. Each crystal was relaxed beforehand in r²SCAN+rVV10 in VASP. The learned potential PET-MAD ranked its faces and endings, and with D3 chose the arrangement, and but for magnetic metals and some other magnets set the film's thinning and inner displacements and each slab's far face, which DFT holds as they are. r²SCAN+rVV10 in our DFT code (PAW, 480 eV, dipole correction) relaxed up to 6 Å on each side of the interface, and the same atoms of each slab alone, for up to three pairs of endings. The values are those of the pair with the highest work of separation less the cost of its two cuts, which is the potential's less what the bare slabs gain in DFT. Band edges are those of the unstrained bulk crystals in HSE06, plus any spin–orbit shift from r²SCAN in VASP, lined up by the atoms' potentials in each slab's middle, and followed to the interface along any field there.", "check_against_measurements": {"summary": "The valence offsets were compared with published measurements on 103 pairs, whatever face was measured, and the conduction offsets on 40, many of them derived from measured gaps. They were 0.91 and 0.93 eV off (root mean square). Half of the valence offsets were within 0.38 eV, but 19 missed by over 1 eV, and the worst by 3.9 eV. Sorted afterwards, those with a face that is said to be made neutral by a partly filled plane, or with a warning of a field, did no better than predicting no change, and those with a gap of over 6 eV were about 1.2 eV off. The work and the dipole are unchecked. About a fifth of the library was added after this comparison: most of its magnets, ordered alloys and semimetals, every crystal of over 24 atoms, and those with Pr, Nd or a noble gas.", "properties": {"valence offset": {"bar": "missed, with a mean error in a change of 0.92 eV, against a bar of 0.35 and 1.76 for predicting no change", "least_change_taken_as_resolved": "0.95 eV"}, "conduction offset": {"bar": "missed, with a mean error in a change of 0.70 eV, against a bar of 0.35 and 1.42 for predicting no change", "least_change_taken_as_resolved": "0.95 eV"}}}, "warnings": ["Under this face, AlInN₂'s ordered cell has planes with unlike shares of In and Al, where a random alloy's are alike. So its bare levels and the values belong to this ordering and ending, and needn't be the alloy's.", "Only those faces of Li₃PO₄ that have small cells were tried, so it may have one of lower energy.", "AlInN₂ is a small ordered cell, which stands for a crystal whose mixed atoms are usually disordered. Its gap and band edges may differ from a random one's by a few tenths of an eV.", "Nothing tests how far the two crystals would react in time, or whether this interface could be grown. Other faces, endings or oxygen contents can give very different values."], "caution": "Some of these results are doubtful; see the notes after them.", "substrate": {"formula": "Li3PO4", "space_group": "Pnma", "lattice_lengths_A": [10.405, 6.064, 4.876], "face": "(101)", "cells_in_the_ending": 1, "outer_planes_before_relaxing": "Li₂, O₂ at 0.3 Å, LiO at 0.8 Å, LiPO₂ at 1.3 Å (the cut goes through a plane of Li₄O₂, and leaves it partly filled, with Li₂)", "on_the_relaxed_bare_face": "each element's outermost atom lies at a depth of 0.0 Å for O, 0.2 Å for Li and 0.8 Å for P", "hse06_gap_eV": 7.96, "r2scan_rvv10_gap_without_spin_orbit_coupling_eV": 6.7, "spin_orbit_coupling_included": false, "bare_ionisation_energy_eV": 7.85, "bare_electron_affinity_eV": -0.12}, "film": {"formula": "AlInN2", "space_group": "Pmc2_1", "lattice_lengths_A": [3.288, 5.762, 5.368], "face": "(010)", "cells_in_the_ending": 1, "outer_planes_before_relaxing": "InN, AlN at 1.0 Å, AlN at 2.7 Å", "on_the_relaxed_bare_face": "each element's outermost atom lies at a depth of 0.0 Å for N, 0.1 Å for In and 0.8 Å for Al", "note": "The lattice lengths are the unstrained crystal's, and the bare levels the strained film's.", "hse06_gap_eV": 2.51, "r2scan_rvv10_gap_without_spin_orbit_coupling_eV": 1.75, "spin_orbit_coupling_included": true, "bare_ionisation_energy_eV": 6.05, "bare_electron_affinity_eV": 3.53}, "fit": "4 cells of AlInN₂(010) on 1 of Li₃PO₄(101), with [10-1] along [010], in 69.7 Å² and 256 atoms; the film is strained by +3.4% and −4.5% in the plane and +0.6% along its normal", "values": {"valence_offset_eV": 2.31, "conduction_offset_eV": -3.14, "work_of_separation_J_per_m2": 1.33, "shortest_distance_across_A": 1.85, "interface_dipole_eV": 0.51, "alignment": "straddling (type I), with the lower conduction edge in AlInN₂ and the higher valence edge in AlInN₂"}, "standard_errors": {}, "definitions": {"valence_offset_eV": "The film's valence edge less the substrate's.", "conduction_offset_eV": "The film's conduction edge less the substrate's.", "work_of_separation_J_per_m2": "The energy to part the interface into two relaxed slabs, with the film still strained.", "shortest_distance_across_A": "The shortest distance between an atom of the substrate and one of the film.", "interface_dipole_eV": "How far joining raises the film's levels against the substrate's, from where a common vacuum level puts them."}, "search": ["the learned potential PET-MAD, with D3's dispersion, relaxed 32 placings, and has a work of separation of 1.36 J/m² for this one", "Li₃PO₄ ends, before relaxing and in one cell of its face, in Li₂, O₂ at 0.3 Å, LiO at 0.8 Å, LiPO₂ at 1.3 Å (the cut goes through a plane of Li₄O₂, and leaves it partly filled, with Li₂)", "AlInN₂ ends, before relaxing and in one cell of its face, in InN, AlN at 1.0 Å, AlN at 2.7 Å", "AlInN₂'s indices are on its ordered cell's axes, and its (010) is the (10-10) face of its parent wurtzite"], "other_endings": [], "bonding": "shortest distance across 1.85 Å (N–Li, the film's atom first); contacts within 1.17 times their covalent radii and 0.7 Å of both atoms' shortest: N–Li 5.7 per nm² at 1.85–2.08 Å, In–O 2.9 per nm² at 2.15–2.24 Å", "structure": {"cell_A": [[6.064, 0.0, 0.0], [0.0, 11.491, 0.0], [0.0, 0.0, 53.76]], "symbols": "Li Li O O Li O P O Li O Li Li O O P O O P O O Li Li O Li O P O Li O O Li Li Li Li O O Li O P O Li O Li Li O O P O O P O O Li Li O Li O P O Li O O Li Li Li Li O O Li O P O Li O Li Li O O P O O P O O Li Li O Li O P O Li O O Li Li Li Li O O Li O P O Li O Li Li O O P O O P O O Li Li O Li O P O Li O O Li Li In N Al N N Al N In In N Al N N Al N In In N Al N N Al N In In N Al N N Al N In In N Al N N Al N In In N Al N N Al N In In N Al N N Al N In In N Al N N Al N In In N Al N N Al N In In N Al N N Al N In In N Al N N Al N In In N Al N N Al N In In N Al N N Al N In In N Al N N Al N In In N Al N N Al N In In N Al N N Al N In", "substrate_atoms": 128, "positions_from_the_learned_potential_A": [[1.07, 6.68, 7.16], [0.06, 11.14, 7.4], [5.95, 5.17, 7.03], [3.32, 5.08, 6.93], [1.61, 4.28, 7.17], [1.44, 10.07, 7.55], [4.6, 4.74, 7.68], [4.65, 3.21, 7.96], [4.41, 8.63, 7.91], [4.5, 10.52, 7.96], [5.95, 2.37, 8.86], [3.2, 2.22, 8.5], [0.17, 7.98, 8.27], [2.63, 7.9, 8.18], [1.45, 8.86, 8.46], [1.59, 3.15, 8.7], [4.54, 5.44, 9.08], [4.52, 11.19, 9.33], [5.83, 0.56, 9.38], [3.32, 0.65, 9.52], [6.0, 6.49, 9.53], [3.03, 6.47, 9.43], [1.52, 9.35, 9.93], [1.56, 11.27, 9.81], [1.5, 5.36, 9.96], [1.54, 3.83, 10.09], [4.54, 10.15, 10.46], [4.54, 4.23, 10.52], [0.25, 3.31, 10.78], [2.78, 3.37, 10.89], [6.06, 9.07, 10.98], [3.03, 9.07, 10.99], [6.06, 1.44, 11.26], [3.03, 1.49, 11.26], [5.82, 7.21, 11.32], [3.29, 7.21, 11.3], [1.53, 6.46, 11.66], [1.51, 0.45, 11.77], [4.55, 6.75, 12.08], [4.55, 5.22, 12.24], [4.55, 10.73, 12.33], [4.55, 1.15, 12.35], [0.01, 4.14, 12.69], [3.02, 4.14, 12.69], [0.26, 9.96, 12.71], [2.78, 9.96, 12.71], [1.52, 10.84, 12.85], [1.52, 5.22, 13.14], [4.55, 7.42, 13.47], [4.55, 1.8, 13.76], [5.81, 2.67, 13.9], [3.29, 2.67, 13.9], [6.06, 8.5, 13.92], [3.04, 8.5, 13.92], [1.52, 11.48, 14.26], [1.52, 1.91, 14.28], [1.52, 7.41, 14.37], [1.52, 5.88, 14.53], [4.55, 0.69, 14.83], [4.55, 6.21, 14.95], [0.26, 5.43, 15.3], [2.78, 5.43, 15.3], [0.01, 11.14, 15.38], [3.02, 11.14, 15.38], [6.06, 3.56, 15.65], [3.04, 3.56, 15.65], [5.81, 9.27, 15.72], [3.29, 9.27, 15.72], [1.52, 8.49, 16.07], [1.52, 2.52, 16.2], [4.55, 8.82, 16.49], [4.55, 7.29, 16.65], [4.55, 1.31, 16.75], [4.55, 3.22, 16.77], [0.01, 6.21, 17.1], [3.02, 6.21, 17.1], [0.26, 0.54, 17.12], [2.78, 0.54, 17.12], [1.52, 1.42, 17.27], [1.52, 7.28, 17.56], [4.55, 9.49, 17.88], [4.55, 3.86, 18.17], [5.81, 4.74, 18.32], [3.29, 4.74, 18.32], [6.06, 10.57, 18.34], [3.04, 10.57, 18.34], [1.52, 2.06, 18.67], [1.52, 3.98, 18.69], [1.51, 9.47, 18.76], [1.51, 7.94, 18.95], [4.54, 2.76, 19.25], [4.52, 8.27, 19.36], [0.24, 7.48, 19.71], [2.76, 7.48, 19.75], [6.06, 1.75, 19.72], [3.03, 1.74, 19.75], [6.03, 5.63, 20.12], [3.03, 5.63, 20.1], [5.82, 11.37, 20.18], [3.3, 11.35, 20.1], [1.54, 10.56, 20.35], [1.51, 4.61, 20.58], [4.54, 10.87, 20.9], [4.55, 9.34, 21.04], [4.56, 3.4, 21.16], [4.47, 5.35, 21.36], [0.03, 8.22, 21.49], [3.07, 8.2, 21.7], [0.27, 2.63, 21.46], [2.79, 2.63, 21.5], [1.52, 3.52, 21.66], [1.56, 9.33, 21.73], [4.51, 0.09, 22.27], [4.61, 5.82, 22.83], [5.91, 6.66, 22.93], [3.41, 6.71, 23.26], [0.09, 0.97, 22.19], [2.99, 1.07, 22.44], [1.55, 4.09, 23.07], [1.51, 5.81, 23.75], [1.54, 0.12, 22.88], [1.45, 10.09, 23.06], [4.64, 4.56, 23.75], [4.51, 10.62, 23.94], [0.12, 9.76, 23.7], [2.65, 9.59, 23.91], [3.0, 3.5, 24.04], [5.9, 8.07, 24.16], [4.83, 11.48, 46.67], [0.45, 1.14, 46.83], [0.11, 2.81, 46.03], [1.69, 3.83, 45.77], [5.47, 2.39, 44.27], [3.9, 1.38, 44.04], [2.67, 2.56, 43.21], [0.86, 1.34, 43.15], [4.66, 11.4, 41.13], [0.41, 1.12, 41.04], [0.11, 2.82, 40.16], [1.69, 3.84, 40.0], [5.48, 2.4, 38.47], [3.9, 1.38, 38.31], [2.68, 2.56, 37.43], [0.87, 1.35, 37.34], [4.66, 11.4, 35.33], [0.41, 1.12, 35.24], [0.11, 2.82, 34.36], [1.69, 3.84, 34.2], [5.48, 2.4, 32.67], [3.9, 1.38, 32.51], [2.68, 2.56, 31.63], [0.87, 1.35, 31.55], [4.65, 11.41, 29.52], [0.4, 1.14, 29.44], [0.1, 2.85, 28.57], [1.69, 3.83, 28.4], [5.52, 2.46, 26.81], [3.96, 1.39, 26.63], [2.75, 2.59, 25.78], [1.06, 1.4, 25.99], [3.32, 2.86, 46.67], [4.99, 4.01, 46.83], [4.66, 5.68, 46.03], [0.17, 6.7, 45.77], [3.96, 5.27, 44.27], [2.38, 4.26, 44.04], [1.15, 5.43, 43.21], [5.4, 4.21, 43.15], [3.14, 2.78, 41.13], [4.96, 3.99, 41.04], [4.66, 5.69, 40.16], [0.17, 6.71, 40.0], [3.96, 5.28, 38.47], [2.38, 4.25, 38.31], [1.17, 5.43, 37.43], [5.42, 4.22, 37.34], [3.14, 2.78, 35.33], [4.96, 3.99, 35.24], [4.66, 5.69, 34.36], [0.17, 6.71, 34.2], [3.96, 5.28, 32.67], [2.38, 4.25, 32.51], [1.17, 5.43, 31.63], [5.42, 4.22, 31.55], [3.13, 2.77, 29.53], [4.94, 3.98, 29.46], [4.66, 5.68, 28.6], [0.17, 6.68, 28.48], [4.0, 5.23, 26.88], [2.4, 4.27, 26.69], [1.26, 5.5, 25.82], [5.57, 4.34, 25.75], [1.8, 5.73, 46.67], [3.48, 6.88, 46.83], [3.15, 8.55, 46.03], [4.72, 9.57, 45.77], [2.44, 8.14, 44.27], [0.87, 7.13, 44.04], [5.7, 8.3, 43.21], [3.89, 7.08, 43.15], [1.63, 5.66, 41.13], [3.44, 6.86, 41.04], [3.14, 8.56, 40.16], [4.72, 9.58, 40.0], [2.45, 8.15, 38.47], [0.87, 7.13, 38.31], [5.72, 8.3, 37.43], [3.9, 7.09, 37.34], [1.63, 5.66, 35.33], [3.44, 6.86, 35.24], [3.14, 8.56, 34.36], [4.72, 9.58, 34.2], [2.45, 8.15, 32.67], [0.87, 7.13, 32.51], [5.72, 8.3, 31.63], [3.9, 7.09, 31.55], [1.64, 5.64, 29.55], [3.44, 6.86, 29.46], [3.14, 8.55, 28.62], [4.71, 9.59, 28.44], [2.37, 8.14, 26.94], [0.79, 7.1, 26.75], [5.57, 8.21, 25.99], [3.81, 7.07, 25.88], [0.29, 8.6, 46.67], [1.96, 9.76, 46.83], [1.63, 11.43, 46.03], [3.2, 0.95, 45.77], [0.92, 11.01, 44.27], [5.41, 10.0, 44.04], [4.18, 11.17, 43.21], [2.37, 9.95, 43.15], [0.11, 8.53, 41.13], [1.93, 9.74, 41.04], [1.63, 11.44, 40.16], [3.21, 0.97, 40.0], [0.93, 11.02, 38.47], [5.42, 10.0, 38.31], [4.2, 11.17, 37.43], [2.39, 9.97, 37.34], [0.11, 8.53, 35.33], [1.93, 9.74, 35.24], [1.63, 11.44, 34.36], [3.21, 0.97, 34.2], [0.93, 11.02, 32.67], [5.42, 10.0, 32.51], [4.2, 11.17, 31.63], [2.39, 9.97, 31.55], [0.1, 8.52, 29.54], [1.91, 9.75, 29.47], [1.63, 11.44, 28.62], [3.2, 0.98, 28.38], [0.93, 11.0, 26.9], [5.4, 9.97, 26.7], [4.27, 11.2, 25.86], [2.54, 10.02, 26.0]], "relaxed_positions_A": [[1.07, 6.68, 7.16], [0.06, 11.14, 7.4], [5.95, 5.17, 7.03], [3.32, 5.08, 6.93], [1.61, 4.28, 7.17], [1.44, 10.07, 7.55], [4.6, 4.74, 7.68], [4.65, 3.21, 7.96], [4.41, 8.63, 7.91], [4.5, 10.52, 7.96], [5.95, 2.37, 8.86], [3.2, 2.22, 8.5], [0.17, 7.98, 8.27], [2.63, 7.9, 8.18], [1.45, 8.86, 8.46], [1.59, 3.15, 8.7], [4.54, 5.44, 9.08], [4.52, 11.19, 9.33], [5.83, 0.56, 9.38], [3.32, 0.65, 9.52], [6.0, 6.49, 9.53], [3.03, 6.47, 9.43], [1.52, 9.35, 9.93], [1.56, 11.27, 9.81], [1.5, 5.36, 9.96], [1.54, 3.83, 10.09], [4.54, 10.15, 10.46], [4.54, 4.23, 10.52], [0.25, 3.31, 10.78], [2.78, 3.37, 10.89], [6.06, 9.07, 10.98], [3.03, 9.07, 10.99], [6.06, 1.44, 11.26], [3.03, 1.49, 11.26], [5.82, 7.21, 11.32], [3.29, 7.21, 11.3], [1.53, 6.46, 11.66], [1.51, 0.45, 11.77], [4.55, 6.75, 12.08], [4.55, 5.22, 12.24], [4.55, 10.73, 12.33], [4.55, 1.15, 12.35], [0.01, 4.14, 12.69], [3.02, 4.14, 12.69], [0.26, 9.96, 12.71], [2.78, 9.96, 12.71], [1.52, 10.84, 12.85], [1.52, 5.22, 13.14], [4.55, 7.42, 13.47], [4.55, 1.8, 13.76], [5.81, 2.67, 13.9], [3.29, 2.67, 13.9], [6.06, 8.5, 13.92], [3.04, 8.5, 13.92], [1.52, 11.48, 14.26], [1.52, 1.91, 14.28], [1.52, 7.41, 14.37], [1.52, 5.88, 14.53], [4.55, 0.69, 14.83], [4.55, 6.21, 14.95], [0.26, 5.43, 15.3], [2.78, 5.43, 15.3], [0.01, 11.14, 15.38], [3.02, 11.14, 15.38], [6.06, 3.56, 15.65], [3.04, 3.56, 15.65], [5.81, 9.27, 15.72], [3.29, 9.27, 15.72], [1.52, 8.49, 16.07], [1.52, 2.52, 16.2], [4.55, 8.82, 16.49], [4.55, 7.29, 16.65], [4.55, 1.31, 16.75], [4.55, 3.22, 16.77], [0.01, 6.21, 17.1], [3.02, 6.21, 17.1], [0.26, 0.54, 17.12], [2.78, 0.54, 17.12], [1.52, 1.42, 17.27], [1.52, 7.28, 17.56], [4.55, 9.49, 17.88], [4.55, 3.86, 18.17], [5.81, 4.74, 18.32], [3.29, 4.74, 18.32], [6.06, 10.57, 18.34], [3.04, 10.57, 18.34], [1.52, 2.06, 18.67], [1.52, 3.98, 18.69], [1.51, 9.47, 18.76], [1.51, 7.94, 18.96], [4.55, 2.77, 19.25], [4.52, 8.28, 19.37], [0.24, 7.49, 19.72], [2.76, 7.49, 19.75], [6.06, 1.75, 19.75], [3.03, 1.74, 19.76], [6.02, 5.64, 20.15], [3.03, 5.63, 20.11], [5.82, 11.36, 20.17], [3.3, 11.35, 20.09], [1.54, 10.58, 20.35], [1.51, 4.59, 20.58], [4.54, 10.88, 20.9], [4.55, 9.35, 21.04], [4.55, 3.42, 21.21], [4.46, 5.37, 21.39], [0.04, 8.25, 21.53], [3.08, 8.22, 21.72], [0.26, 2.63, 21.49], [2.79, 2.62, 21.51], [1.52, 3.51, 21.68], [1.58, 9.37, 21.72], [4.5, 0.09, 22.27], [4.63, 5.81, 22.86], [5.93, 6.65, 22.94], [3.45, 6.7, 23.35], [0.05, 1.01, 22.34], [2.98, 1.07, 22.5], [1.57, 4.1, 23.08], [1.51, 5.8, 23.78], [1.52, 0.13, 22.96], [1.44, 10.08, 23.08], [4.67, 4.54, 23.76], [4.5, 10.57, 23.94], [0.09, 9.72, 23.66], [2.62, 9.56, 23.93], [3.02, 3.53, 24.07], [5.96, 8.04, 24.19], [4.83, 11.48, 46.7], [0.45, 1.14, 46.86], [0.11, 2.81, 46.06], [1.69, 3.83, 45.81], [5.47, 2.39, 44.3], [3.9, 1.38, 44.07], [2.67, 2.56, 43.24], [0.86, 1.34, 43.18], [4.66, 11.4, 41.16], [0.41, 1.12, 41.07], [0.11, 2.82, 40.19], [1.69, 3.84, 40.03], [5.48, 2.4, 38.5], [3.9, 1.38, 38.34], [2.68, 2.56, 37.46], [0.87, 1.35, 37.38], [4.66, 11.4, 35.36], [0.41, 1.12, 35.27], [0.11, 2.82, 34.39], [1.69, 3.84, 34.23], [5.48, 2.4, 32.7], [3.9, 1.38, 32.54], [2.68, 2.56, 31.66], [0.87, 1.35, 31.58], [4.65, 11.41, 29.55], [0.4, 1.14, 29.47], [0.1, 2.84, 28.59], [1.69, 3.83, 28.42], [5.52, 2.45, 26.83], [3.95, 1.38, 26.65], [2.75, 2.59, 25.79], [1.06, 1.39, 25.99], [3.32, 2.86, 46.7], [4.99, 4.01, 46.86], [4.66, 5.68, 46.06], [0.17, 6.7, 45.81], [3.96, 5.27, 44.3], [2.38, 4.26, 44.07], [1.15, 5.43, 43.24], [5.4, 4.21, 43.18], [3.14, 2.78, 41.16], [4.96, 3.99, 41.07], [4.66, 5.69, 40.19], [0.17, 6.71, 40.03], [3.96, 5.28, 38.5], [2.38, 4.25, 38.34], [1.17, 5.43, 37.46], [5.42, 4.22, 37.38], [3.14, 2.78, 35.36], [4.96, 3.99, 35.27], [4.66, 5.69, 34.39], [0.17, 6.71, 34.23], [3.96, 5.28, 32.7], [2.38, 4.25, 32.54], [1.17, 5.43, 31.66], [5.42, 4.22, 31.58], [3.14, 2.77, 29.55], [4.94, 3.99, 29.48], [4.66, 5.68, 28.62], [0.17, 6.67, 28.5], [4.0, 5.24, 26.9], [2.4, 4.26, 26.71], [1.26, 5.5, 25.83], [5.57, 4.33, 25.8], [1.8, 5.73, 46.7], [3.48, 6.88, 46.86], [3.15, 8.55, 46.06], [4.72, 9.57, 45.81], [2.44, 8.14, 44.3], [0.87, 7.13, 44.07], [5.7, 8.3, 43.24], [3.89, 7.08, 43.18], [1.63, 5.66, 41.16], [3.44, 6.86, 41.07], [3.14, 8.56, 40.19], [4.72, 9.58, 40.03], [2.45, 8.15, 38.5], [0.87, 7.13, 38.34], [5.72, 8.3, 37.46], [3.9, 7.09, 37.38], [1.63, 5.66, 35.36], [3.44, 6.86, 35.27], [3.14, 8.56, 34.39], [4.72, 9.58, 34.23], [2.45, 8.15, 32.7], [0.87, 7.13, 32.54], [5.72, 8.3, 31.66], [3.9, 7.09, 31.58], [1.64, 5.63, 29.57], [3.44, 6.86, 29.49], [3.14, 8.55, 28.64], [4.71, 9.58, 28.46], [2.37, 8.13, 26.96], [0.79, 7.1, 26.77], [5.58, 8.21, 26.0], [3.81, 7.07, 25.87], [0.28, 8.61, 46.7], [1.96, 9.76, 46.86], [1.63, 11.43, 46.06], [3.2, 0.95, 45.81], [0.92, 11.01, 44.3], [5.41, 10.0, 44.07], [4.18, 11.17, 43.24], [2.37, 9.95, 43.18], [0.11, 8.53, 41.16], [1.93, 9.74, 41.07], [1.63, 11.44, 40.19], [3.21, 0.97, 40.03], [0.93, 11.02, 38.5], [5.42, 10.0, 38.34], [4.2, 11.17, 37.46], [2.39, 9.97, 37.38], [0.11, 8.53, 35.36], [1.93, 9.74, 35.27], [1.63, 11.44, 34.39], [3.21, 0.97, 34.23], [0.93, 11.02, 32.7], [5.42, 10.0, 32.54], [4.2, 11.17, 31.66], [2.39, 9.97, 31.58], [0.1, 8.52, 29.56], [1.91, 9.75, 29.49], [1.63, 11.44, 28.63], [3.21, 0.97, 28.39], [0.93, 11.0, 26.92], [5.41, 9.97, 26.71], [4.28, 11.2, 25.85], [2.55, 10.02, 26.03]], "largest_force_eV_per_A": 0.06}, "notes_on_the_results": {"warnings": ["Li₃PO₄'s bare levels, and so the dipole, are those of its partly filled plane, and may be far from a real surface's. So may the line-up, where the crystals hardly bond.", "The joined cell has rearranged, moving an atom of Li in Li₃PO₄ by 2.9 Å, and another search could end elsewhere.", "Alone, the slab of Li₃PO₄ has rearranged, moving an atom of Li by 1.2 Å. Its bare levels are that slab's, and the work is measured against it."]}, "run_times": ["structure search with the learned potential PET-MAD and D3 (256 atoms): 807 s on 16 vCPUs (AMD EPYC).", "r²SCAN+rVV10 potentials and edges of a bulk crystal in our DFT code, 2 runs (8 to 32 atoms): 5 to 7 s each on 16 vCPUs (AMD EPYC).", "HSE06 band edges of a bulk crystal in our DFT code (32 atoms): 6 s on 60 vCPUs (AMD EPYC).", "HSE06 band edges of a bulk crystal in our DFT code (8 atoms): 9 s on 16 vCPUs (AMD EPYC).", "r²SCAN+rVV10 relaxation of a slab in our DFT code, 3 runs (128 to 256 atoms): 111 to 924 s each on 16 vCPUs (AMD EPYC, Intel Xeon).", "r²SCAN+rVV10 single point of a slab in our DFT code, 3 runs (128 to 256 atoms): 35 to 181 s each on 16 vCPUs (AMD EPYC, Intel Xeon)."]}